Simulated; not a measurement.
{"subject": "Diffusion of O as an interstitial, or on a site beside an interstitial N atom, along the Σ5 (210)[001] symmetric tilt boundary of TiN (rock salt)", "series": ["Interstitials diffusing along the Σ5 (210)[001] symmetric tilt boundary of TiN (rock salt), in which the moving element changes", "Diffusion of O as an interstitial, or on a site beside an interstitial N atom, along grain boundaries of TiN (rock salt), in which the boundary changes"], "method": "Plane-wave PAW r²SCAN, at a cutoff of 540 eV, with no spin–orbit coupling, zero-point energy, tunnelling or entropy. The periodic cell has 208 sites and one defect, 8.5 Å from its images. Its size is fixed, as are the atoms at its second boundary, 13.3 Å away. The perfect crystal's cell has 128 sites, and meshes that are about as dense. A learned potential proposed the defect's forms and the hops between them, some of several atoms at once, within about 4.5 Å of the boundary. An optimiser of ours then relaxed on r²SCAN's forces the forms that might be lowest, and the forms and saddles of the lowest routes, aiming at 0.03 eV/Å, on 5 k-points and with a Gaussian smearing of 0.25 eV. Those runs had no spin. Hops in which atoms pass from site to site in a ring round the cell were left out. Each relaxed hop was traced from end to end, in steps that move no atom by more than about 1 Å, so a short one may have no points but its ends and its top. No frequencies were calculated. Each energy is a single point on 28 k-points, with a search for lower electronic states, extrapolated from a smearing of 0.15 eV. There the program solves a few k-points and interpolates to the rest, and the search's trials take a coarser mesh. The other methods are such single points on r²SCAN's deciding structures, on 28 k-points, scaled to their own volume of TiN: PBEsol (510 eV, lengths × 0.9931) and RPBE (510 eV, lengths × 1.01). Lengths, charges and moments are r²SCAN's. A route is a chain of hops that carries O on without end, at least partly along the named direction, and its migration barrier is its highest point over that defect's lowest form. A guest and its vacancy or extra atom travel together, within about half the cell's width, so routes on which they part are left out. Of the host's atoms only N was sent from site to site, so forms and routes with antisites weren't sought, though any that turned up count. They could raise or lower the barrier. Each migration barrier counts from the lowest state in its own cell, so where the boundary binds the mover it can have a higher one than the crystal and still carry more.", "known_errors": "In random cases without a gap, a second search, twice as hard and on another potential, changed the easiest direction's value by 0.03 eV on average (2% of the mean value), and by over 0.1 eV in 4 of 32, and the other direction's by 0.02 eV on average (1% of the mean value), and by over 0.1 eV in 3 of 32. In tests, mostly of metals' grain boundaries, a new search in a cell of about twice the area changed the easiest direction's value by 0.15 eV on average (8% of the mean value), and by over 0.1 eV in 7 of 12, and the other direction's by 0.13 eV on average (6% of the mean value), and by over 0.1 eV in 3 of 11. One ordered boundary or interface at 0 K isn't a real one, which is more disordered and has many routes.", "lab_check": "Too few measurements could be compared to pass or fail our migration barriers in conducting compounds. The mean error of r²SCAN was 1.56 eV for 3 loosely measured activation energies of guests in films of TiN (205% of their size, with all of ours too high). Such measurements disagree widely, and a film may have open gaps between its grains.", "clean_boundary": {"method": "r²SCAN", "crystal": "rock salt", "sigma": 5, "disorientation_deg": 36.87, "energy_J_m2": 1.81, "excess_volume_A": 0.96, "work_of_separation_J_m2": 2.73, "roomiest_hole_radius_A": 2.38, "roomiest_hole_radius_in_the_bulk_A": 1.83, "repeat_in_coincidence_cells": 1, "found_by": "A search of 659 trials on interatomic potentials, ranked by the learned PET-MAD, varied the grains' slide, the boundary's number of atoms and its repeat, at the crystal's composition. r²SCAN relaxed the lowest candidates, and this is the lowest of those that ended soundly, or the simplest that ties with it."}, "in_the_perfect_crystal": [{"defect": "O as an interstitial, or on a site beside an interstitial N atom", "searched": {"PET-MAD": {"starts": 62, "forms": 8, "paths": 339}, "r²SCAN": {"forms": 6, "paths": 11, "further_tops_looked_at": 10}}, "forms": [{"form": "A", "O": {"neighbours_A": {"Ti": [1.89, 1.89, 1.89, 1.89], "N": [2.14, 2.14, 2.14, 2.14]}, "next_atom_beyond_those_A": 3.5, "Voronoi_volume_A3": 6.9, "from_the_nearest_N_site_A": 1.83, "Bader_charge_e": -1.13}, "over_the_lowest_form_eV": {"r²SCAN": 0.0}}, {"form": "B", "O": {"neighbours_A": {"Ti": [1.98, 1.98, 1.98], "N": [2.18]}, "next_atom_beyond_those_A": 2.53, "Voronoi_volume_A3": 9.9, "from_the_nearest_N_site_A": 0.5, "Bader_charge_e": -1.33}, "N_atom_farthest_off_a_site": {"neighbours_A": {"Ti": [1.87, 1.87, 1.87, 1.91], "N": [2.18, 2.18, 2.18], "O": [2.18]}, "next_atom_beyond_those_A": 3.41, "Voronoi_volume_A3": 7.1, "from_the_nearest_N_site_A": 1.68}, "O_to_that_A": 2.18, "host_atoms_well_off_their_sites": 1, "over_the_lowest_form_eV": {"r²SCAN": 0.58}}], "main_hops": [{"hop": 1, "between_forms": ["A", "B"], "atoms_that_move_A": [["N", 1.37], ["O", 1.33]], "O_at_the_top": {"neighbours_A": {"Ti": [1.89, 1.89, 1.89, 2.34], "N": [2.2, 2.33, 2.33, 2.33]}, "next_atom_beyond_those_A": 3.02, "Voronoi_volume_A3": 8.7, "Bader_charge_e": -1.22}, "top_over_its_two_ends_eV": {"r²SCAN": [1.3, 0.73]}, "top_over_the_lowest_form_eV": {"r²SCAN": 1.3}}, {"hop": 2, "between_forms": ["B", "one that isn't listed"], "atoms_that_move_A": [["N", 1.59]], "N_at_the_top": {"neighbours_A": {"Ti": [1.87, 1.87, 1.87, 2.33], "O": [2.2], "N": [2.38, 2.38, 2.38]}, "next_atom_beyond_those_A": 3.0, "Voronoi_volume_A3": 8.7, "Bader_charge_e": -1.39}, "top_over_the_lowest_form_eV": {"r²SCAN": 1.3}}], "lowest_route_in_any_direction": {"hops_in_a_repeat": 4, "repeat_A": 3.0, "highest_hop": 2, "migration_barrier_eV": {"r²SCAN": 1.3, "RPBE": 1.1}}}], "at_the_boundary": [{"defect": "O as an interstitial, or on a site beside an interstitial N atom", "searched": {"PET-MAD": {"starts": 123, "forms": 43, "paths": 986}, "r²SCAN": {"forms": 11, "paths": 17, "further_tops_looked_at": 23}}, "forms": [{"form": "A", "O": {"height_A": 0.35, "neighbours_A": {"Ti": [1.78, 1.92]}, "next_atom_beyond_those_A": 2.54, "Voronoi_volume_A3": 14.1, "from_the_nearest_N_site_A": 2.39, "Bader_charge_e": -1.15}, "over_the_lowest_form_eV": {"r²SCAN": 0.0}}, {"form": "B", "O": {"height_A": 0.0, "neighbours_A": {"Ti": [2.12, 2.12, 2.13, 2.13], "N": [2.4, 2.4, 2.48, 2.48]}, "next_atom_beyond_those_A": 3.26, "Voronoi_volume_A3": 13.0, "from_the_nearest_N_site_A": 2.16, "Bader_charge_e": -1.25}, "over_the_lowest_form_eV": {"r²SCAN": 0.62}}, {"form": "C", "O": {"height_A": 1.06, "neighbours_A": {"Ti": [2.04, 2.04, 2.15, 2.17, 2.24], "N": [2.51]}, "next_atom_beyond_those_A": 2.83, "Voronoi_volume_A3": 12.1, "from_the_nearest_N_site_A": 0.19, "Bader_charge_e": -1.39}, "N_atom_farthest_off_a_site": {"height_A": 0.02, "neighbours_A": {"Ti": [1.98, 2.05, 2.13, 2.16], "N": [2.41, 2.41, 2.53], "O": [2.51]}, "next_atom_beyond_those_A": 3.25, "Voronoi_volume_A3": 12.5, "from_the_nearest_N_site_A": 2.16}, "O_to_that_A": 2.51, "host_atoms_well_off_their_sites": 1, "over_the_lowest_form_eV": {"r²SCAN": 1.39}}, {"form": "D", "O": {"height_A": 1.08, "neighbours_A": {"Ti": [1.98, 2.05, 2.21, 2.21, 2.21]}, "next_atom_beyond_those_A": 2.64, "Voronoi_volume_A3": 11.4, "from_the_nearest_N_site_A": 0.22, "Bader_charge_e": -1.39}, "N_atom_farthest_off_a_site": {"height_A": 0.26, "neighbours_A": {"Ti": [1.81, 1.84]}, "next_atom_beyond_those_A": 2.46, "Voronoi_volume_A3": 13.8, "from_the_nearest_N_site_A": 2.3}, "O_to_that_A": 2.64, "host_atoms_well_off_their_sites": 1, "over_the_lowest_form_eV": {"r²SCAN": 1.47}}, {"form": "E", "O": {"height_A": 1.06, "neighbours_A": {"Ti": [2.1, 2.11, 2.11, 2.15, 2.29]}, "next_atom_beyond_those_A": 2.6, "Voronoi_volume_A3": 12.4, "from_the_nearest_N_site_A": 0.13, "Bader_charge_e": -1.42}, "N_atom_farthest_off_a_site": {"height_A": 0.37, "neighbours_A": {"N": [1.48]}, "next_atom_beyond_those_A": 1.92, "Voronoi_volume_A3": 11.9, "from_the_nearest_N_site_A": 1.41}, "O_to_that_A": 2.6, "host_atoms_well_off_their_sites": 1, "over_the_lowest_form_eV": {"r²SCAN": 3.18}}], "main_hops": [{"hop": 1, "between_forms": ["A", "B"], "atoms_that_move_A": [["O", 1.44]], "O_at_the_top": {"height_A": 0.07, "neighbours_A": {"Ti": [1.89, 2.16, 2.35, 2.5], "N": [2.37, 2.46, 2.53]}, "next_atom_beyond_those_A": 2.66, "Voronoi_volume_A3": 13.4, "Bader_charge_e": -1.22}, "top_over_its_two_ends_eV": {"r²SCAN": [0.69, 0.07]}, "top_over_the_lowest_form_eV": {"r²SCAN": 0.69}}, {"hop": 2, "between_forms": ["D", "B"], "atoms_that_move_A": [["N", 2.32], ["O", 2.23]], "O_at_the_top": {"height_A": 0.5, "neighbours_A": {"Ti": [1.83, 1.91, 2.11]}, "next_atom_beyond_those_A": 2.55, "Voronoi_volume_A3": 13.1, "Bader_charge_e": -1.27}, "top_over_its_two_ends_eV": {"r²SCAN": [1.03, 1.89]}, "top_over_the_lowest_form_eV": {"r²SCAN": 2.51}}, {"hop": 3, "between_forms": ["E", "D"], "atoms_that_move_A": [["N", 2.99], ["N", 1.45]], "N_at_the_top": {"height_A": 0.6, "neighbours_A": {"N": [1.39]}, "next_atom_beyond_those_A": 2.05, "Voronoi_volume_A3": 12.9, "Bader_charge_e": -0.94}, "top_over_its_two_ends_eV": {"r²SCAN": [0.09, 1.8]}, "top_over_the_lowest_form_eV": {"r²SCAN": 3.27}}, {"hop": 4, "between_forms": ["E", "C"], "atoms_that_move_A": [["N", 1.02]], "N_at_the_top": {"height_A": 0.3, "neighbours_A": {"N": [1.72], "Ti": [1.92, 1.96, 2.06]}, "next_atom_beyond_those_A": 2.48, "Voronoi_volume_A3": 12.4, "Bader_charge_e": -1.06}, "top_over_its_two_ends_eV": {"r²SCAN": [0.16, 1.95]}, "top_over_the_lowest_form_eV": {"r²SCAN": 3.34}}], "lowest_route_along_[001]": {"hops_in_a_repeat": 4, "repeat_A": {"[001]": 4.23, "[1-20]": 0.0}, "highest_hop": 1, "migration_barrier_eV": {"r²SCAN": 0.69, "PBEsol": 0.59, "RPBE": 0.69}}, "lowest_route_along_[1-20]": {"hops_in_a_repeat": 5, "repeat_A": {"[001]": 2.12, "[1-20]": 4.73}, "highest_hop": 4, "migration_barrier_eV": {"r²SCAN": 3.34, "PBEsol": 2.89, "RPBE": 2.98}}}], "result": {"in the perfect crystal": {"migration_barrier_eV": {"r²SCAN": 1.3, "RPBE": 1.1}}, "along [001]": {"migration_barrier_eV": {"r²SCAN": 0.69, "PBEsol": 0.59, "RPBE": 0.69}}, "along [1-20]": {"migration_barrier_eV": {"r²SCAN": 3.34, "PBEsol": 2.89, "RPBE": 2.98}}, "segregation_energy_eV_negative_if_bound": {"r²SCAN": -5.42, "PBEsol": -5.22, "RPBE": -5.0}, "easiest_top_over_the_lowest_state_in_the_perfect_crystal_eV": {"r²SCAN": -4.73, "PBEsol": -4.63, "RPBE": -4.31}, "easiest_direction_less_the_perfect_crystal_eV": {"r²SCAN": -0.61, "RPBE": -0.41}, "with_the_segregation_energy_counted": {"about": "That difference plus the segregation energy is the change in the activation energy of the flux that this defect carries, while it's dilute and in equilibrium with the perfect crystal. A strongly bound one soon fills its sites, and then gains less. Another defect may carry more.", "easiest_direction_less_the_perfect_crystal_eV": {"r²SCAN": -6.04, "RPBE": -5.41}}, "log10_rates": {"about": "The common logarithm of (kT/h) exp(−E/kT), per second, with that migration barrier as E. The prefactor is assumed, and entropies and correlation are left out, so it may be off by a few powers of ten. It's for a defect that is already there.", "at_100_C": {"easiest direction": {"r²SCAN": 3.6, "PBEsol": 4.9, "RPBE": 3.6, "spread": 1.3}, "perfect crystal": {"r²SCAN": -4.7, "RPBE": -2.0}}, "at_400_C": {"easiest direction": {"r²SCAN": 8.0, "PBEsol": 8.7, "RPBE": 8.0, "spread": 0.7}, "perfect crystal": {"r²SCAN": 3.4, "RPBE": 4.9}}}}, "structures": {"of": "O as an interstitial, or on a site beside an interstitial N atom, at the boundary, relaxed in r²SCAN", "cell_A": [[8.4644, 0.0, 0.0], [0.0, 9.4634, 0.0], [0.0, 0.0, 26.5286]], "boundary_at_z_A": 13.26, "symbols": "Ti Ti Ti Ti Ti Ti Ti Ti N N N N N N N N N N N N N N N N Ti Ti Ti Ti Ti Ti Ti Ti Ti Ti Ti Ti Ti Ti Ti Ti Ti Ti Ti Ti Ti Ti Ti Ti Ti Ti Ti Ti Ti Ti Ti Ti Ti Ti Ti Ti Ti Ti Ti Ti Ti Ti Ti Ti Ti Ti Ti Ti Ti Ti Ti Ti Ti Ti Ti Ti Ti Ti Ti Ti Ti Ti Ti Ti Ti Ti Ti Ti Ti Ti Ti Ti Ti Ti Ti Ti Ti Ti Ti Ti Ti Ti Ti Ti Ti Ti Ti Ti Ti Ti Ti Ti Ti Ti Ti Ti N N N N N N N N N N N N N N N N N N N N N N N N N N N N N N N N N N N N N N N N N N N N N N N N N N N N N N N N N N N N N N N N N N N N N N N N N N N N N N N N N N N N N N N N O", "lowest_form_A": [[2.12, 4.11, 1.01], [0.0, 4.11, 25.52], [6.35, 4.11, 1.01], [4.23, 4.11, 25.52], [4.23, 8.84, 1.01], [2.12, 8.84, 25.52], [8.46, 8.84, 1.01], [6.35, 8.84, 25.52], [0.0, 4.19, 0.98], [2.12, 2.37, 1.88], [0.0, 2.37, 24.65], [2.12, 4.19, 25.55], [4.23, 4.19, 0.98], [6.35, 2.37, 1.88], [4.23, 2.37, 24.65], [6.35, 4.19, 25.55], [2.12, 8.93, 0.98], [4.23, 7.1, 1.88], [2.12, 7.1, 24.65], [4.23, 8.93, 25.55], [6.35, 8.93, 0.98], [8.46, 7.1, 1.88], [6.35, 7.1, 24.65], [8.46, 8.93, 25.55], [0.0, 2.41, 2.04], [2.12, 0.56, 2.76], [2.12, 3.33, 3.81], [-0.0, 1.37, 4.74], [-0.0, 4.22, 5.67], [2.12, 2.34, 6.63], [-0.0, 0.43, 7.57], [-0.0, 3.29, 8.49], [2.08, 1.33, 9.43], [2.13, 4.13, 10.46], [-0.0, 2.37, 11.38], [2.12, 0.58, 12.24], [-0.0, 0.7, 14.29], [2.1, 2.36, 15.33], [-0.0, 4.23, 16.06], [-0.0, 1.43, 17.13], [2.12, 3.39, 18.02], [2.12, 0.52, 18.94], [-0.0, 2.4, 19.92], [2.12, 4.27, 20.87], [2.12, 1.41, 21.79], [0.0, 3.36, 22.71], [-0.0, 0.57, 23.76], [2.12, 2.43, 24.48], [4.23, 2.41, 2.04], [6.35, 0.56, 2.76], [6.35, 3.33, 3.81], [4.23, 1.36, 4.74], [4.23, 4.22, 5.66], [6.34, 2.34, 6.63], [4.23, 0.45, 7.59], [4.23, 3.3, 8.51], [6.38, 1.33, 9.43], [6.33, 4.13, 10.46], [4.23, 2.26, 11.19], [6.34, 0.58, 12.24], [4.23, 0.68, 14.28], [6.36, 2.36, 15.33], [4.23, 4.22, 16.04], [4.23, 1.44, 17.09], [6.35, 3.39, 18.02], [6.34, 0.52, 18.94], [4.23, 2.4, 19.91], [6.35, 4.27, 20.87], [6.35, 1.41, 21.79], [4.23, 3.36, 22.71], [4.23, 0.57, 23.76], [6.35, 2.43, 24.48], [2.12, 7.14, 2.04], [4.23, 5.29, 2.77], [4.23, 8.06, 3.81], [2.12, 6.09, 4.73], [2.12, 8.95, 5.66], [4.23, 7.06, 6.63], [2.11, 5.18, 7.6], [2.12, 8.03, 8.52], [4.23, 6.08, 9.44], [4.23, 8.86, 10.49], [2.07, 6.99, 11.22], [4.23, 5.34, 12.26], [2.1, 5.42, 14.29], [4.23, 7.1, 15.32], [2.12, 8.96, 16.05], [2.12, 6.18, 17.1], [4.23, 8.12, 18.02], [4.23, 5.26, 18.93], [2.12, 7.13, 19.91], [4.23, 9.01, 20.88], [4.23, 6.14, 21.79], [2.12, 8.09, 22.71], [2.12, 5.3, 23.76], [4.23, 7.16, 24.48], [6.35, 7.14, 2.04], [8.46, 5.29, 2.77], [8.46, 8.06, 3.82], [6.34, 6.09, 4.73], [6.35, 8.95, 5.66], [8.46, 7.06, 6.62], [6.35, 5.18, 7.6], [6.35, 8.03, 8.52], [8.46, 6.08, 9.42], [8.46, 8.87, 10.5], [6.39, 6.99, 11.22], [8.46, 5.11, 12.32], [6.35, 5.42, 14.29], [8.46, 7.12, 15.33], [6.34, 8.96, 16.05], [6.34, 6.18, 17.1], [8.46, 8.13, 18.02], [8.46, 5.26, 18.95], [6.35, 7.13, 19.91], [8.46, 9.01, 20.87], [8.46, 6.14, 21.79], [6.35, 8.09, 22.71], [6.35, 5.3, 23.76], [8.46, 7.16, 24.49], [0.0, 0.46, 2.8], [-0.0, 3.31, 3.78], [2.12, 1.4, 4.72], [2.12, 4.24, 5.71], [-0.0, 2.32, 6.62], [2.11, 0.43, 7.54], [2.12, 3.26, 8.52], [-0.0, 1.36, 9.45], [-0.0, 4.21, 10.38], [2.13, 2.29, 11.33], [2.11, 0.62, 14.25], [-0.0, 2.38, 15.28], [2.11, 4.32, 16.07], [2.12, 1.45, 17.07], [-0.0, 3.36, 18.02], [-0.0, 0.51, 19.01], [2.12, 2.4, 19.91], [-0.0, 4.29, 20.82], [-0.0, 1.45, 21.81], [2.12, 3.34, 22.75], [2.12, 0.48, 23.73], [4.23, 0.46, 2.81], [4.23, 3.31, 3.78], [6.35, 1.4, 4.72], [6.35, 4.24, 5.71], [4.23, 2.33, 6.62], [6.35, 0.43, 7.54], [6.35, 3.26, 8.52], [4.23, 1.36, 9.47], [4.23, 4.22, 10.46], [6.32, 2.29, 11.33], [4.23, 0.5, 12.29], [6.35, 0.62, 14.25], [4.23, 2.41, 15.16], [6.35, 4.32, 16.07], [6.34, 1.45, 17.07], [4.23, 3.35, 18.0], [4.23, 0.51, 18.99], [6.35, 2.4, 19.91], [4.23, 4.29, 20.82], [4.23, 1.45, 21.8], [6.35, 3.34, 22.75], [6.35, 0.48, 23.73], [2.12, 5.19, 2.8], [2.12, 8.04, 3.78], [4.23, 6.14, 4.72], [4.23, 8.96, 5.71], [2.12, 7.07, 6.62], [4.23, 5.17, 7.54], [4.23, 8.0, 8.53], [2.11, 6.1, 9.47], [2.11, 8.94, 10.46], [4.23, 7.04, 11.37], [2.12, 5.22, 12.29], [4.23, 5.33, 14.26], [2.12, 7.16, 15.16], [4.23, 9.05, 16.08], [4.23, 6.19, 17.06], [2.12, 8.09, 18.01], [2.12, 5.24, 18.99], [4.23, 7.13, 19.9], [2.12, 9.02, 20.82], [2.12, 6.18, 21.8], [4.23, 8.07, 22.75], [4.23, 5.21, 23.73], [6.35, 5.19, 2.8], [6.35, 8.04, 3.78], [8.46, 6.13, 4.72], [8.46, 8.96, 5.7], [6.35, 7.07, 6.62], [8.46, 5.16, 7.54], [8.46, 8.0, 8.53], [6.35, 6.1, 9.47], [6.35, 8.94, 10.46], [8.46, 7.01, 11.37], [6.34, 5.22, 12.29], [8.46, 5.42, 14.32], [6.34, 7.16, 15.16], [8.46, 9.07, 16.08], [8.46, 6.2, 17.07], [6.35, 8.09, 18.01], [6.35, 5.24, 18.99], [8.46, 7.13, 19.91], [6.35, 9.02, 20.82], [6.35, 6.18, 21.8], [8.46, 8.07, 22.75], [8.46, 5.21, 23.73], [-0.0, 0.46, 12.27], [-0.0, 3.28, 12.91]], "top_of_the_easiest_route_A": [[2.12, 4.11, 1.01], [0.0, 4.11, 25.52], [6.35, 4.11, 1.01], [4.23, 4.11, 25.52], [4.23, 8.84, 1.01], [2.12, 8.84, 25.52], [8.46, 8.84, 1.01], [6.35, 8.84, 25.52], [0.0, 4.19, 0.98], [2.12, 2.37, 1.88], [0.0, 2.37, 24.65], [2.12, 4.19, 25.55], [4.23, 4.19, 0.98], [6.35, 2.37, 1.88], [4.23, 2.37, 24.65], [6.35, 4.19, 25.55], [2.12, 8.93, 0.98], [4.23, 7.1, 1.88], [2.12, 7.1, 24.65], [4.23, 8.93, 25.55], [6.35, 8.93, 0.98], [8.46, 7.1, 1.88], [6.35, 7.1, 24.65], [8.46, 8.93, 25.55], [-0.0, 2.42, 2.04], [2.11, 0.56, 2.76], [2.11, 3.33, 3.82], [-0.01, 1.37, 4.74], [-0.02, 4.22, 5.67], [2.09, 2.34, 6.64], [-0.02, 0.44, 7.58], [-0.03, 3.3, 8.54], [2.05, 1.35, 9.44], [2.08, 4.12, 10.51], [-0.09, 2.34, 11.45], [2.11, 0.57, 12.24], [-0.02, 0.82, 14.2], [2.15, 2.35, 15.36], [0.04, 4.24, 16.07], [0.02, 1.4, 17.13], [2.14, 3.38, 18.03], [2.15, 0.51, 18.94], [0.02, 2.39, 19.91], [2.13, 4.26, 20.87], [2.13, 1.4, 21.79], [0.01, 3.36, 22.71], [0.0, 0.57, 23.76], [2.12, 2.42, 24.48], [4.23, 2.42, 2.04], [6.34, 0.56, 2.76], [6.34, 3.33, 3.82], [4.22, 1.37, 4.74], [4.21, 4.22, 5.66], [6.33, 2.34, 6.63], [4.2, 0.46, 7.59], [4.2, 3.32, 8.51], [6.34, 1.34, 9.4], [6.31, 4.14, 10.47], [4.19, 2.27, 11.18], [6.35, 0.66, 12.26], [4.25, 0.66, 14.28], [6.45, 2.39, 15.2], [4.27, 4.2, 16.04], [4.29, 1.42, 17.08], [6.37, 3.37, 17.99], [6.36, 0.51, 18.93], [4.25, 2.39, 19.9], [6.36, 4.26, 20.87], [6.36, 1.4, 21.79], [4.24, 3.36, 22.71], [4.24, 0.57, 23.76], [6.35, 2.43, 24.48], [2.12, 7.14, 2.04], [4.23, 5.3, 2.77], [4.22, 8.06, 3.81], [2.1, 6.1, 4.74], [2.1, 8.96, 5.67], [4.22, 7.07, 6.62], [2.09, 5.19, 7.6], [2.1, 8.05, 8.52], [4.2, 6.09, 9.44], [4.22, 8.87, 10.49], [2.09, 7.0, 11.22], [4.22, 5.34, 12.26], [2.12, 5.4, 14.29], [4.25, 7.08, 15.31], [2.12, 8.94, 16.04], [2.14, 6.16, 17.09], [4.25, 8.11, 18.01], [4.26, 5.24, 18.93], [2.13, 7.12, 19.9], [4.25, 9.0, 20.87], [4.24, 6.13, 21.79], [2.12, 8.09, 22.71], [2.12, 5.3, 23.76], [4.23, 7.16, 24.48], [6.34, 7.14, 2.04], [8.46, 5.29, 2.77], [8.46, 8.06, 3.82], [6.34, 6.1, 4.74], [6.33, 8.96, 5.67], [8.44, 7.06, 6.63], [6.33, 5.2, 7.59], [6.33, 8.04, 8.51], [8.44, 6.08, 9.44], [8.45, 8.87, 10.5], [6.33, 7.02, 11.21], [8.43, 5.3, 12.26], [6.37, 5.38, 14.28], [8.48, 7.1, 15.32], [6.37, 8.95, 16.02], [6.36, 6.15, 17.09], [8.48, 8.1, 18.02], [8.48, 5.26, 18.94], [6.37, 7.12, 19.9], [8.48, 9.0, 20.86], [8.48, 6.13, 21.79], [6.36, 8.09, 22.71], [6.35, 5.3, 23.76], [8.47, 7.16, 24.49], [-0.01, 0.47, 2.8], [-0.01, 3.31, 3.78], [2.1, 1.41, 4.73], [2.1, 4.24, 5.72], [-0.02, 2.34, 6.64], [2.09, 0.44, 7.54], [2.08, 3.28, 8.54], [-0.04, 1.38, 9.5], [-0.04, 4.21, 10.47], [2.07, 2.31, 11.39], [2.11, 0.64, 14.24], [0.1, 2.4, 15.38], [2.15, 4.3, 16.08], [2.15, 1.44, 17.08], [0.03, 3.34, 18.02], [0.02, 0.5, 19.0], [2.14, 2.39, 19.91], [0.02, 4.28, 20.82], [0.01, 1.44, 21.81], [2.12, 3.34, 22.74], [2.12, 0.48, 23.72], [4.23, 0.47, 2.81], [4.22, 3.31, 3.78], [6.34, 1.41, 4.72], [6.33, 4.24, 5.72], [4.21, 2.34, 6.62], [6.32, 0.44, 7.53], [6.32, 3.28, 8.52], [4.2, 1.37, 9.46], [4.19, 4.23, 10.46], [6.24, 2.31, 11.2], [4.23, 0.53, 12.28], [6.35, 0.52, 14.27], [4.27, 2.4, 15.14], [6.38, 4.3, 16.07], [6.38, 1.45, 17.03], [4.26, 3.34, 17.99], [4.26, 0.5, 18.98], [6.37, 2.39, 19.9], [4.25, 4.28, 20.81], [4.24, 1.44, 21.8], [6.36, 3.34, 22.74], [6.35, 0.48, 23.72], [2.11, 5.2, 2.8], [2.11, 8.04, 3.78], [4.22, 6.14, 4.73], [4.21, 8.97, 5.71], [2.1, 7.07, 6.63], [4.21, 5.18, 7.54], [4.21, 8.01, 8.53], [2.09, 6.1, 9.48], [2.1, 8.95, 10.44], [4.21, 7.06, 11.38], [2.1, 5.24, 12.3], [4.24, 5.31, 14.25], [2.13, 7.14, 15.14], [4.25, 9.03, 16.07], [4.26, 6.17, 17.05], [2.13, 8.08, 18.0], [2.14, 5.23, 18.99], [4.25, 7.12, 19.9], [2.13, 9.01, 20.82], [2.13, 6.17, 21.8], [4.24, 8.07, 22.74], [4.24, 5.21, 23.72], [6.34, 5.2, 2.8], [6.34, 8.04, 3.78], [8.45, 6.14, 4.72], [8.45, 8.96, 5.71], [6.33, 7.07, 6.62], [8.44, 5.17, 7.54], [8.44, 8.01, 8.52], [6.32, 6.11, 9.47], [6.33, 8.97, 10.47], [8.44, 7.04, 11.37], [6.33, 5.25, 12.28], [8.48, 5.33, 14.27], [6.36, 7.12, 15.15], [8.48, 9.06, 16.04], [8.49, 6.19, 17.06], [6.37, 8.07, 18.0], [6.37, 5.23, 18.99], [8.48, 7.12, 19.91], [6.36, 9.01, 20.82], [6.36, 6.17, 21.8], [8.47, 8.07, 22.75], [8.47, 5.21, 23.72], [0.01, 0.36, 12.24], [-0.8, 2.56, 13.19]]}, "run_times": ["search for forms and paths on the learned potential PET-MAD, 3 runs (129 to 209 atoms): 39 to 7,614 s each on 16 vCPUs (AMD EPYC).", "r²SCAN relaxations of forms, paths and saddles in the DFT code, 33 runs (209 atoms): 254 to 5,632 s each on 16 vCPUs (AMD EPYC, AMD EPYC 9755, Intel Xeon, Intel Xeon 6975P-C, Intel Xeon Platinum 8375C, Intel Xeon Platinum 8488C).", "search for forms and paths on the learned potential PET-MAD, 42 runs (129 to 209 atoms): 2 to 4,631 s each on 8 vCPUs (AMD EPYC, Intel Xeon).", "r²SCAN relaxations of forms, paths and saddles in the DFT code, 31 runs (129 to 209 atoms): 9 to 230 s each on one H100.", "force constants on the learned potential PET-MAD, from which DFT's optimiser starts, 14 runs (129 to 209 atoms): 26 to 63 s each on 8 vCPUs (AMD EPYC, Intel Xeon).", "r²SCAN single point, with a search for lower electronic states, in the DFT code, 14 runs (129 to 209 atoms): 31 to 63 s each on one H100.", "PBEsol stresses of the perfect crystal, for its lattice, in the DFT code (2 atoms): 5 s on 16 vCPUs (AMD EPYC).", "PBEsol single point, with a search for lower electronic states, in the DFT code, 7 runs (129 to 209 atoms): 20 to 45 s each on one H100.", "RPBE stresses of the perfect crystal, for its lattice, in the DFT code (2 atoms): 5 s on 16 vCPUs (AMD EPYC).", "RPBE single point, with a search for lower electronic states, in the DFT code, 7 runs (129 to 209 atoms): 21 to 35 s each on one H100.", "r²SCAN relaxations of forms, paths and saddles in the DFT code, 22 runs (129 atoms): 219 to 8,029 s each on 8 vCPUs (AMD EPYC 9755, Intel Xeon).", "r²SCAN single point, with a search for lower electronic states, in the DFT code (128 atoms): 276 s on 16 vCPUs (AMD EPYC).", "PBEsol single point, with a search for lower electronic states, in the DFT code (128 atoms): 163 s on 16 vCPUs (AMD EPYC).", "RPBE single point, with a search for lower electronic states, in the DFT code (128 atoms): 169 s on 16 vCPUs (AMD EPYC)."]}